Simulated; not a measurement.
{"property": "cleavage with guests", "host": "GaN", "host_structure": "wurtzite", "plane": "(1 0 -1 0)", "guest": "Zn on Ga sites", "coverage": "1.51 per nm², which is 1 in 4 of the plane's own cells", "series": ["The cleavage of wurtzite GaN on (1 0 -1 0), with guests on Ga sites, 1 in 4 cells", "The cleavage of wurtzite GaN on (1 0 -1 0), with Zn on Ga sites"], "definition": "The guests lie in an ordered sheet at the cut. The work of separation is the energy to part the crystal at a cut, per unit area, and so is the sum of the two new faces' energies. The rigid one moves the two sides apart with no atom relaxed, and the traction is its slope with the opening. The relaxed work's change for each guest is the guest's energy on the new face less that in the crystal, which is the segregation energy in Rice and Wang's theory of embrittlement. A negative one weakens the crystal. The number of guests is fixed, as in a fast fracture, and every cell is neutral. The relaxed work takes them from their lowest form in the crystal to their lowest on a face, and the rigid one parts the crystal as it has relaxed around them. The rigid values are those of one cut. The cut one layer further along, or one that leaves the guests on the other half, can be weaker. Other defects of the same atoms in the crystal, such as an interstitial guest beside a vacancy, weren't searched, and may be lower. The z axis is the plane's normal, so a slab's upper face is (1 0 -1 0).", "method": "r²SCAN in VASP 6.6.1 (a patched build), on 64 sites that are 11.0 Å thick, in a cell of 8.22 × 8.22 Å at 78°, with about 12.5 Å of vacuum once they're apart. The learned potential PET-MAD ranked the plane's cuts, of which r²SCAN's lowest was taken, and searched the clean faces for a reconstruction in this cell. It then relaxed the guest from the faces' outermost Ga sites, and from each sort of Ga site in the crystal, in 58 relaxations. r²SCAN relaxed the lowest forms, and every value and structure here is DFT's. In the crystal the plane's lattice and the cell's lean were held, and its height relaxed on the coarser mesh, so the traction at no opening isn't quite zero. Moments were tried with the guest in the crystal and on a face. Proposed forms in which a layer peels off were left out, since in a metastable crystal they begin another phase. So were clean faces on which the search's heat or hard shakes had put an atom on another element's site, or sunk one metal below another, which takes diffusion. The slab's middle, with 16 of its atoms, was held as in the crystal. The rest was relaxed on 8 k-points, and the energy is on 15 k-points, with Gaussian smearing of 0.1 eV and, where its faces differ, a dipole correction. A relaxation had that only if the slab has a gap and its two vacuum levels differ by over 1 eV. The closed cell has the same points in the plane, and its cut was opened by lengthening its third vector, with fewer points along that as it opens. All values are from plane waves to 600 eV and the PAW datasets Ga_h, N_GW_new and Zn_GW. Stresses were corrected for the basis's Pulay stress. Moments, parallel on each face, were tried on the atoms that lose bonds, in the rigid cut and in any low slab with a gap under 0.6 eV. A magnetic state is given if it's over 4 meV lower, so where moments are just setting in, a traction can be too high by a few per cent of the peak. PBEsol and r²SCAN+rVV10 repeated the key energies, and the traction at r²SCAN's peak, as single points on its structures, strained to their own lattices, but for r²SCAN+rVV10, which is on r²SCAN's. HSE06 repeated the relaxed work on the unstrained structures and 4 k-points, with r²SCAN's change to the finer mesh added. The other functionals had the starting moments of r²SCAN's magnetic states, and tried no others. But where the guest's odd electron had no moment, HSE06 was also run with the cell's moment held at 1 μB, and the lower state is given. Holding it raised the closed cell by 0.01 eV. Bader's charges are from critic2. Neighbours are listed out to 2.38 Å, or to 1.22 times the nearest one's distance if that is more, and gaps are those on the k-mesh. There is no spin–orbit coupling, zero-point motion or temperature.", "known_errors": "Values of this sort haven't been checked against measurements. In a few tests, a finer k-mesh, a thicker slab or single points in a second code, our DFT code, moved a guest's change in the relaxed work by about 0.01 eV, or under 1% of its cell's work. A harder search of 9 random cases moved none by over 0.01 eV. Those forms are included, but a face, or a guest on a site, may have a lower one too. The changes in the rigid work and the traction depend far more on the guest's form, and on how it lies to the cut: with N in AlN, two equally low forms give the first as 0.0 and −1.0 eV. ", "change_in_the_relaxed_work_eV_per_guest": {"r2SCAN": -1.13, "PBEsol": -0.79, "r2SCAN+rVV10": -1.14, "HSE06": -1.67}, "agreement_on_that_change": "The methods agree on the sign. They span 0.88 eV, or 74% of their mean size.", "change_in_the_relaxed_work_percent": {"r2SCAN": -7.4, "PBEsol": -5.4, "r2SCAN+rVV10": -6.7, "HSE06": -11.3}, "change_in_the_rigid_work_eV_per_guest": {"r2SCAN": -1.37, "PBEsol": -1.08, "r2SCAN+rVV10": -1.36}, "change_in_the_peak_traction_percent": {"r2SCAN": -5.1, "PBEsol": -4.7, "r2SCAN+rVV10": -4.8}, "agreement_on_the_traction's_change": "The methods agree on the sign. They span 0.4 percentage points, or 8% of their mean size.", "relaxed_work_of_separation_J_per_m2": {"with_guests": {"r2SCAN": 3.44, "PBEsol": 3.36, "r2SCAN+rVV10": 3.85, "HSE06": 3.18}, "clean": {"r2SCAN": 3.71, "PBEsol": 3.55, "r2SCAN+rVV10": 4.13, "HSE06": 3.58}}, "peak_traction_GPa": {"with_guests": {"r2SCAN": 35.5, "PBEsol": 34.4, "r2SCAN+rVV10": 36.7}, "clean": {"r2SCAN": 37.4, "PBEsol": 36.0, "r2SCAN+rVV10": 38.6}}, "cut": {"bonds_broken_in_the_cell": "8 Ga–N of 1.95 Å", "outermost_atoms": "4 Ga + 4 N on both faces", "gap_between_its_atomic_planes_ang": 1.84}, "perfect_crystal_r2SCAN": {"space_group": "P6_3mc (186)", "conventional_cell_to_which_the_indices_refer": {"a_ang": 3.187, "c_ang": 5.192, "gamma": 120.0}, "gap_eV": 2.31, "atoms": [{"element": "Ga", "neighbours_ang": "4 N at 1.950", "bader_charge_e": 1.63}, {"element": "N", "neighbours_ang": "4 Ga at 1.950", "bader_charge_e": -1.63}]}, "guest_in_the_crystal_r2SCAN": {"distance_from_the_cut's_middle_ang": 0.92, "neighbours_ang": "4 N at 2.013", "bader_charge_e": 1.11, "expansion_along_the_normal_ang": 0.01, "gap_eV": 0.0, "starts_on_the_coarser_mesh": [{"start": "one of the search's", "ended": "as the one given"}, {"start": "a shake of the best", "energy_eV": 0.0}], "structure": {"cell_ang": [[6.375, -5.192, 0.0], [6.375, 5.192, 0.0], [0.0, 0.0, 11.05]], "atoms_ang": ["Ga 0.000 0.000 0.912", "N 0.000 -1.965 0.928", "Ga 1.596 -2.596 1.840", "N 1.598 -4.548 1.844", "Ga 1.593 0.000 3.685", "N 1.592 -1.956 3.682", "Ga 3.185 -2.599 4.601", "N 3.187 -4.554 4.605", "Ga 3.188 -0.002 6.449", "N 3.183 -1.957 6.436", "Ga 4.779 -2.594 7.375", "N 4.779 -4.553 7.368", "Ga 4.779 -0.007 9.208", "N 4.732 -1.932 9.177", "N 6.375 -4.614 10.132", "Ga 3.186 0.001 0.921", "N 3.187 -1.955 0.920", "Ga 4.790 -2.593 1.836", "N 4.782 -4.553 1.845", "Ga 4.780 -0.004 3.682", "N 4.776 -1.958 3.689", "Ga 6.375 -2.596 4.603", "N 6.375 -4.552 4.607", "Ga 6.375 -0.002 6.447", "N 6.375 -1.958 6.444", "Ga 7.971 -2.594 7.375", "N 7.970 -4.553 7.368", "Ga 7.971 -0.007 9.208", "N 8.017 -1.932 9.177", "Ga 9.553 -2.593 10.124", "N 9.560 -4.548 10.133", "Ga 6.375 -0.009 0.923", "N 6.375 -1.934 0.977", "Ga 7.960 -2.593 1.836", "N 7.968 -4.553 1.845", "Ga 7.969 -0.004 3.682", "N 7.974 -1.958 3.689", "Ga 9.565 -2.599 4.601", "N 9.563 -4.554 4.605", "Ga 9.562 -0.002 6.449", "N 9.566 -1.957 6.436", "Ga 11.155 -2.595 7.365", "N 11.157 -4.548 7.363", "Ga 11.163 -0.001 9.216", "N 11.158 -1.964 9.205", "Ga 12.750 -2.595 10.133", "N 12.750 -4.550 10.131", "Ga 9.564 0.001 0.921", "N 9.562 -1.955 0.920", "Ga 11.154 -2.596 1.840", "N 11.152 -4.548 1.844", "Ga 11.156 0.000 3.685", "N 11.157 -1.956 3.682", "Ga 12.750 -2.597 4.603", "N 12.750 -4.554 4.603", "Ga 12.750 0.002 6.452", "N 12.750 -1.955 6.443", "Ga 14.344 -2.595 7.365", "N 14.342 -4.548 7.363", "Ga 14.336 -0.001 9.216", "N 14.341 -1.964 9.205", "Ga 15.946 -2.593 10.124", "N 15.939 -4.548 10.133", "Zn 6.375 -2.603 10.127"]}}, "guest_on_a_face_r2SCAN": {"face": "upper", "height_over_the_host's_outermost_atom_ang": -0.2, "neighbours_ang": "3 N at 1.929", "bader_charge_e": 1.09, "moment_muB": 0.02, "slab_gap_eV": 0.91, "ionisation_energy_of_the_highest_filled_level_which_may_be_a_surface_state_eV": {"upper_face": 5.53, "lower_face": 5.78}, "moment_muB_per_cell": 1.0, "starts_on_the_coarser_mesh": [{"start": "one of the search's", "energy_eV": 0.44, "face": "upper", "height_over_the_host's_outermost_atom_ang": -0.17, "neighbours_ang": "1 N at 1.886, 2 N at 1.948"}, {"start": "a trial of moments", "ended": "as the one given"}, {"start": "a shake of the best", "energy_eV": 0.0}], "structure": {"cell_ang": [[6.375, -5.192, 0.0], [6.375, 5.192, 0.0], [0.0, 0.0, 21.7]], "atoms_ang": ["Ga 0.000 -0.172 6.523", "N 0.000 -1.968 6.279", "Ga 1.593 -2.589 7.078", "N 1.594 -4.540 7.155", "Ga 1.594 -0.028 9.056", "N 1.593 -1.972 9.019", "Ga 3.187 -2.597 9.930", "N 3.187 -4.552 9.930", "Ga 3.187 -0.001 11.771", "N 3.187 -1.956 11.771", "Ga 4.785 -2.600 12.673", "N 4.789 -4.561 12.689", "Ga 4.772 -0.010 14.626", "N 4.726 -1.932 14.526", "N 6.375 -4.558 15.288", "Ga 3.187 -0.172 6.525", "N 3.187 -1.968 6.280", "Ga 4.781 -2.588 7.078", "N 4.781 -4.540 7.153", "Ga 4.782 -0.029 9.058", "N 4.781 -1.973 9.019", "Ga 6.375 -2.597 9.930", "N 6.375 -4.552 9.930", "Ga 6.375 -0.001 11.771", "N 6.375 -1.956 11.771", "Ga 7.964 -2.600 12.673", "N 7.961 -4.561 12.689", "Ga 7.978 -0.010 14.626", "N 8.024 -1.932 14.526", "Ga 9.556 -2.779 15.177", "N 9.561 -4.574 15.449", "Ga 6.375 -0.172 6.526", "N 6.375 -1.967 6.280", "Ga 7.968 -2.588 7.078", "N 7.968 -4.540 7.153", "Ga 7.968 -0.029 9.058", "N 7.968 -1.973 9.019", "Ga 9.562 -2.597 9.930", "N 9.562 -4.552 9.930", "Ga 9.562 -0.001 11.771", "N 9.562 -1.956 11.771", "Ga 11.152 -2.627 12.639", "N 11.153 -4.565 12.679", "Ga 11.101 -0.025 14.582", "N 11.162 -1.965 14.550", "Ga 12.750 -2.800 15.160", "N 12.750 -4.589 15.419", "Ga 9.562 -0.172 6.525", "N 9.562 -1.968 6.280", "Ga 11.156 -2.589 7.078", "N 11.155 -4.540 7.155", "Ga 11.155 -0.028 9.056", "N 11.156 -1.972 9.019", "Ga 12.750 -2.597 9.930", "N 12.750 -4.552 9.930", "Ga 12.750 -0.001 11.771", "N 12.750 -1.956 11.771", "Ga 14.347 -2.627 12.639", "N 14.346 -4.565 12.679", "Ga 14.398 -0.025 14.582", "N 14.337 -1.965 14.550", "Ga 15.943 -2.779 15.177", "N 15.938 -4.574 15.449", "Zn 6.375 -2.632 15.246"]}}, "clean_slab_r2SCAN": {"slab_gap_eV": 1.92, "ionisation_energy_of_the_highest_filled_level_which_may_be_a_surface_state_eV": 5.81, "largest_move_from_the_crystal's_sites_ang": 0.32}, "rigid_opening_with_guests_r2SCAN": {"columns": ["opening_ang", "energy_J_per_m2", "traction_GPa", "gap_eV", "largest_moment_muB"], "rows": ["0 | 0.0 | 0.03 | 0.0 | –", "0.25 | 0.471 | 31.0 | 0.0 | –", "0.45 | 1.151 | 35.5 | 0.0 | –", "0.65 | 1.838 | 33.1 | 0.0 | –", "0.9 | 2.584 | 26.4 | 0.0 | 0.19", "1.4 | 3.552 | 13.6 | 0.0 | 0.44", "2.2 | 4.174 | 4.14 | 0.21 | 0.55", "apart | 4.447 | – | 0.24 | 0.57"]}, "rigid_opening_clean_r2SCAN": {"columns": ["opening_ang", "energy_J_per_m2", "traction_GPa", "gap_eV"], "rows": ["0 | 0.0 | 0.19 | 2.31", "0.25 | 0.491 | 32.5 | 2.12", "0.45 | 1.204 | 37.4 | 1.92", "0.65 | 1.931 | 35.0 | 1.71", "0.9 | 2.73 | 28.5 | 1.45", "1.4 | 3.792 | 15.0 | 1.02", "2.2 | 4.479 | 4.8 | 0.72", "apart | 4.778 | – | 0.74"]}, "run_times": ["r²SCAN relaxation of the crystal, in VASP (4 atoms): 266 s on 16 vCPUs (AMD EPYC).", "a search of cuts and their faces on the learned potential PET-MAD (16 atoms): 116 s on 16 vCPUs (AMD EPYC).", "r²SCAN relaxation of a slab, in VASP (16 atoms): 957 s on 16 vCPUs (AMD EPYC).", "r²SCAN relaxation of a slab, from a shake, in VASP (16 atoms): 682 s on 16 vCPUs (AMD EPYC).", "a search of faces in a wider cell on the learned potential PET-MAD (64 atoms): 796 s on 16 vCPUs (AMD EPYC).", "r²SCAN relaxation of a slab, in VASP, 3 runs (64 atoms): 1,325 to 6,213 s each on 32 vCPUs (AMD EPYC).", "r²SCAN relaxation of a slab, from a shake, in VASP, 2 runs (64 atoms): 5,684 to 9,759 s each on 32 vCPUs (AMD EPYC).", "a search of a guest's sites on the learned potential PET-MAD (64 atoms): 288 s on 16 vCPUs (AMD EPYC).", "r²SCAN single point of the closed cell, in VASP, 5 runs (64 atoms): 260 to 1,298 s each on 32 vCPUs (AMD EPYC, Intel Xeon).", "r²SCAN single point of a slab, in VASP, 6 runs (64 atoms): 1,349 to 9,554 s each on 32 vCPUs (AMD EPYC, Intel Xeon).", "r²SCAN single point of a partly opened cut, in VASP, 12 runs (64 atoms): 931 to 6,604 s each on 32 vCPUs (AMD EPYC, Intel Xeon).", "PBEsol relaxation of the crystal, in VASP (4 atoms): 34 s on 16 vCPUs (AMD EPYC).", "PBEsol single point of the closed cell, in VASP, 2 runs (64 atoms): 658 to 664 s each on 32 vCPUs (AMD EPYC, Intel Xeon).", "PBEsol single point of a slab, in VASP, 5 runs (64 atoms): 1,044 to 2,321 s each on 32 vCPUs (AMD EPYC).", "PBEsol single point of a partly opened cut, in VASP, 2 runs (64 atoms): 614 to 827 s each on 32 vCPUs (AMD EPYC).", "r²SCAN+rVV10 single point of the closed cell, in VASP, 2 runs (64 atoms): 1,183 to 1,326 s each on 32 vCPUs (AMD EPYC, Intel Xeon).", "r²SCAN+rVV10 single point of a slab, in VASP, 4 runs (64 atoms): 1,398 to 4,138 s each on 32 vCPUs (AMD EPYC).", "r²SCAN+rVV10 single point of a partly opened cut, in VASP, 2 runs (64 atoms): 1,674 to 3,583 s each on 32 vCPUs (AMD EPYC, Intel Xeon).", "HSE06 single point of the closed cell, in VASP, 3 runs (64 atoms): 3,722 to 13,649 s each on 32 vCPUs (AMD EPYC).", "HSE06 single point of a slab, in VASP, 2 runs (64 atoms): 10,898 to 15,570 s each on 32 vCPUs (AMD EPYC).", "r²SCAN relaxation of the crystal with its guest, in VASP (64 atoms): 2,952 s on 32 vCPUs (AMD EPYC).", "r²SCAN trial of moments, in VASP (64 atoms): 1,869 s on 32 vCPUs (AMD EPYC).", "r²SCAN relaxation of the crystal with its guest, from a shake, in VASP (64 atoms): 6,381 s on 32 vCPUs (AMD EPYC)."]}